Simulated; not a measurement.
{"formula": "Sc2MoC3", "space_group": "Pbam", "property": "Bader charges", "method": {"name": "r²SCAN, with Bader's analysis of the density", "program": "our DFT code", "known_error": "In our tests on over 100 crystals, our DFT code's and VASP's mean charges of an element differed by 0.01 e in the median, and by about 0.3 e at most, in perchlorates, where our DFT code's match a calculation with all the electrons."}, "notes": ["Sites are numbered by element in the order of the structure's list, and are given only where an element's atoms differ by 0.05 e or more.", "A Bader charge is not an oxidation state: in a salt it's usually smaller, and in an alloy it also counts how the atoms share the space.", "Our own script averages the atoms' charges, and gives any maximum of the density on a bond between two like atoms of a non-metal or metalloid to those atoms.", "Electrons between the atoms, as in an electride, count as an atom's unless the density has a maximum there."], "values": {"mean_charges_e": {"Sc": 1.67, "Mo": 1.14, "C": -1.49}, "charges_of_unlike_sites_e": {"C1": -1.86, "C2": -1.24, "C3": -1.38}, "mean_basin_volumes_Å3": {"Sc": 9.7, "Mo": 13.4, "C": 13.0}}, "structure": {"cell": {"a": 5.921, "b": 14.516, "c": 3.343}, "sites": [["Sc", "2a", 0, 0, 0], ["Sc", "2d", 0, 0.5, 0.5], ["Sc", "4g", 0.1279, 0.3179, 0], ["Mo", "4h", 0.1945, 0.1532, 0.5], ["C", "4g", 0.1732, 0.5881, 0], ["C", "4h", 0.1204, 0.7803, 0.5], ["C", "4h", 0.1496, 0.8843, 0.5]], "relaxed_in": "r²SCAN", "starting_structure": "a guess, made by putting other elements into another crystal's structure, and relaxing or resizing it with learned potentials"}, "ground_state": {"method": "r²SCAN", "program": "our DFT code", "energy_above_hull_meV_per_atom": 60, "magnetic_order": "none"}, "run_times": {"this_property": ["Our DFT code, r²SCAN single point with Bader charges (24 atoms, 336 k-points): 36 s on 16 vCPUs (Intel Xeon)."]}}